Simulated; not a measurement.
{"formula": "AgPS2", "space_group": "R-3", "property": "band gap", "method": {"name": "HSE06, without phonons or spin–orbit coupling, but for the values that name the coupling", "program": "dft", "known_error": "In our tests on 80 compounds of Cu or Ag, HSE06 missed the measured gap by 0.35 eV on average, and was usually too narrow."}, "notes": ["HSE06's band edges were sought on its k-mesh, at points where the ground state's bands lie at or near their edges, and where its own levels pointed to a narrower gap. So a place that symmetry doesn't fix is usually taken from those bands, and is only rough.", "Coordinates of k are in the reciprocal axes of the conventional cell."], "caution": "The crystal's structure or ground state is in some doubt; see the notes after the results.", "values": {"band_gap_eV": 2.71, "gap_type": "indirect", "valence_top_at": "zone-boundary point k = (0.5, 0.5, 0)", "conduction_bottom_at": "near k = (0.1, 0.4, 0.3)", "least_direct_gap_eV": 2.82, "least_direct_gap_at": "near zone-boundary point k = (1, 0, 0)", "band_gap_with_spin_orbit_eV": 2.7}, "structure": {"cell": {"a": 13.562, "c": 9.632}, "sites": [["Ag", "18f", 0.0061, 0.4163, 0.3172], ["P", "18f", 0.0421, 0.16, 0.2864], ["S", "18f", 0.0296, 0.444, 0.8322], ["S", "18f", 0.041, 0.1576, 0.8182]], "relaxed_in": "r²SCAN", "starting_structure": "a guess, made by putting other elements into another crystal's structure, and relaxing or resizing it with learned potentials"}, "ground_state": {"method": "r²SCAN", "program": "dft", "energy_above_hull_meV_per_atom": 68, "band_gap_eV": 2.03, "magnetic_order": "none"}, "notes_on_the_results": {"notes": ["The gap with spin–orbit coupling is HSE06's, less the 0.01 eV that the coupling takes from the gap in r²SCAN on this structure.", "The remaining notes are on the crystal's structure and ground state.", "Learned potentials relaxed some other structures of this formula and put them higher, and DFT didn't calculate them, so one may still be lower."]}, "run_times": {"this_property": ["HSE06 single point with band energies (24 atoms, 3×3×3 k-mesh, bands at 5 k-points): 41 s on 16 vCPUs (Intel Xeon).", "r²SCAN+SOC single point with band energies (24 atoms, 3×3×3 k-mesh, with a search for the band edges over many further k-points): 15 s on 16 vCPUs (AMD EPYC).", "Together these used 15 vCPU-minutes.", "Of these, the runs added for a study of the band edges with spin–orbit coupling (methods run: r²SCAN+SOC) used 4.0 vCPU-minutes.", "A calculation may also rest on runs that weren't added for it."]}}